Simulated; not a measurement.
{"series": "Ideal strengths of B2 FeAl", "what_changes": "the load", "about": "These values are gathered from the members' own records, and the series may have further members that aren't given here. A pair of members is compared in the methods that have both. The methods disagree on it if two put it in opposite orders, each by more than any stated margin, and it's otherwise too close to tell if one is within that margin. Signs are counted likewise. A percentage is null where the mean size is within the margin. Agreement between methods doesn't show that they're right.", "quantities": [{"quantity": "the peak stress, in GPa", "methods_and_checks": [{"for": ["tension along [1 0 0]", "tension along [1 1 0]", "tension along [1 1 1]"], "about": "The ideal strength is the first peak of the true stress against the engineering strain, along a path that keeps the cell's periodicity and the symmetry that the load leaves. It is an upper bound for a crystal with no defects, and real ones usually fail far below it. Each functional followed its own path in VASP 6.6.1 (a patched build). On the cases calculated so far, the main method missed its check against published measurements, most of them taken from abstracts or at second hand: the limit in tension should be at least the strength of the best whiskers, nanowires and sheets, and was 2.4 times that at the median of 31 axes. But it was over 10% below in 5, mostly fcc metals along [1 1 0], whose measurements are themselves doubtful. Over all, the order was right in 84% of the pairs whose measurements differ by over 30%."}, {"for": ["shear on (1 1 0) along [0 0 1]", "shear on (1 1 0) along [1 -1 1]", "shear on (1 1 2) along [-1 -1 1]"], "about": "The ideal strength is the first peak of the true stress against the engineering strain, along a path that keeps the cell's periodicity and the symmetry that the load leaves. It is an upper bound for a crystal with no defects, and real ones usually fail far below it. Each functional followed its own path in VASP 6.6.1 (a patched build). On the cases calculated so far, the main method missed its check against published measurements, most of them taken from abstracts or at second hand: a crystal's lowest limit in shear differed from the stress at an indenter's first pop-in by 38% (1.9 GPa) at the median of 22 crystals, and was the higher in 12, and the order was right in 83% of the pairs whose measurements differ by over 30%."}], "members": [{"member": "tension along [1 0 0]", "note": "In r²SCAN the path becomes unstable at about 5.4% strain and 9.3 GPa, which is 40% of its highest stress, by a soft phonon at q = (0.5, 0, 0.5). Beyond that the crystal would leave this path. It may fail there, or turn into a less symmetric form that carries more, which wasn't followed. r²SCAN gives the unstrained FeAl moments of up to 0.84 μB, which lower it by 41 meV an atom. It isn't a ferromagnet, so that was taken as the functional's error, and its own atoms were given no moments. At the highest stress, r²SCAN has a state with moments of up to 1.66 μB that is 275.6 meV an atom lower. On the same structure its stress is about -0.62 GPa, against 23.2 without spin.", "r2SCAN": 23.2, "PBEsol": 17.8, "RPBE": 16.1}, {"member": "tension along [1 1 0]", "note": "In r²SCAN the path becomes unstable at about 7.1% strain and 19.4 GPa, which is 47% of its highest stress, by a soft phonon at q = (0, 0.5, 0.5). Beyond that the crystal would leave this path. It may fail there, or turn into a less symmetric form that carries more, which wasn't followed. r²SCAN gives the unstrained FeAl moments of up to 0.84 μB, which lower it by 41 meV an atom. It isn't a ferromagnet, so that was taken as the functional's error, and its own atoms were given no moments. At the highest stress, r²SCAN has a state with moments of up to 2.38 μB that is 326.5 meV an atom lower. On the same structure its stress is about 24.6 GPa, against 41.6 without spin.", "r2SCAN": 41.6, "PBEsol": 38.4, "RPBE": 33.2}, {"member": "tension along [1 1 1]", "note": "In r²SCAN the path becomes unstable at about 16.7% strain and 30.1 GPa, which is 95% of its highest stress, by a soft phonon at q = (0, 0.5, 0.5). Beyond that the crystal would leave this path. It may fail there, or turn into a less symmetric form that carries more, which wasn't followed. r²SCAN gives the unstrained FeAl moments of up to 0.84 μB, which lower it by 41 meV an atom. It isn't a ferromagnet, so that was taken as the functional's error, and its own atoms were given no moments. At the highest stress, r²SCAN has a state with moments of up to 2.2 μB that is 217.3 meV an atom lower. On the same structure its stress is about 19.5 GPa, against 31.6 without spin.", "r2SCAN": 31.6, "PBEsol": 30.0, "RPBE": 26.1}, {"member": "shear on (1 1 0) along [0 0 1]", "note": "In r²SCAN the path becomes unstable at about 14.3% strain and 19.5 GPa, which is 81% of its highest stress, by a soft phonon at q = (0, 0.5, 0.5). Beyond that the crystal would leave this path. It may fail there, or turn into a less symmetric form that carries more, which wasn't followed. r²SCAN gives the unstrained FeAl moments of up to 0.84 μB, which lower it by 41 meV an atom. It isn't a ferromagnet, so that was taken as the functional's error, and its own atoms were given no moments. At the highest stress, r²SCAN has a state with moments of up to 2.16 μB that is 172.7 meV an atom lower. On the same structure its stress is about 13.6 GPa, against 24.1 without spin.", "r2SCAN": 24.1, "PBEsol": 23.0, "RPBE": 20.1}, {"member": "shear on (1 1 0) along [1 -1 1]", "note": "In r²SCAN the path becomes unstable at about 7.0% strain and 6.36 GPa, which is 35% of its highest stress, by a soft phonon at q = (0.5, 0.5, 0). Beyond that the crystal would leave this path. It may fail there, or turn into a less symmetric form that carries more, which wasn't followed. r²SCAN gives the unstrained FeAl moments of up to 0.84 μB, which lower it by 41 meV an atom. It isn't a ferromagnet, so that was taken as the functional's error, and its own atoms were given no moments. At the highest stress, r²SCAN has a state with moments of up to 1.82 μB that is 262.3 meV an atom lower. On the same structure its stress is about 1.9 GPa, against 18.0 without spin.", "r2SCAN": 18.0, "PBEsol": 14.8, "RPBE": 13.3}, {"member": "shear on (1 1 2) along [-1 -1 1]", "note": "In r²SCAN the path becomes unstable at about 7.9% strain and 6.63 GPa, which is 42% of its highest stress, by a soft phonon at q = (0, 0.5, 0.5). Beyond that the crystal would leave this path. It may fail there, or turn into a less symmetric form that carries more, which wasn't followed. r²SCAN gives the unstrained FeAl moments of up to 0.84 μB, which lower it by 41 meV an atom. It isn't a ferromagnet, so that was taken as the functional's error, and its own atoms were given no moments. At the highest stress, r²SCAN has a state with moments of up to 1.61 μB that is 257.7 meV an atom lower. On the same structure its stress is about 1.31 GPa, against 15.9 without spin.", "r2SCAN": 15.9, "PBEsol": 12.7, "RPBE": 11.4}], "agreement": {"margin": 0.2, "all methods": {"on_each_member's_sign": {"agree": 6, "disagree": 0}, "on_each_pair's_order": {"agree": 15, "disagree": 0}}, "PBEsol against r2SCAN": {"on_each_member's_sign": {"agree": 6, "disagree": 0}, "on_each_pair's_order": {"agree": 15, "disagree": 0}, "mean_difference": -2.95, "mean_absolute_difference_as_percent_of_the_mean_size": 11.5, "mean_absolute_difference_in_changes_between_members_as_percent_of_their_mean_size": 15.5}, "RPBE against r2SCAN": {"on_each_member's_sign": {"agree": 6, "disagree": 0}, "on_each_pair's_order": {"agree": 15, "disagree": 0}, "mean_difference": -5.7, "mean_absolute_difference_as_percent_of_the_mean_size": 22.2, "mean_absolute_difference_in_changes_between_members_as_percent_of_their_mean_size": 18.0}}}, {"quantity": "the strain at the peak, in per cent", "methods_and_checks": [{"for": ["tension along [1 0 0]", "tension along [1 1 0]", "tension along [1 1 1]"], "about": "The ideal strength is the first peak of the true stress against the engineering strain, along a path that keeps the cell's periodicity and the symmetry that the load leaves. It is an upper bound for a crystal with no defects, and real ones usually fail far below it. Each functional followed its own path in VASP 6.6.1 (a patched build). On the cases calculated so far, the main method missed its check against published measurements, most of them taken from abstracts or at second hand: the limit in tension should be at least the strength of the best whiskers, nanowires and sheets, and was 2.4 times that at the median of 31 axes. But it was over 10% below in 5, mostly fcc metals along [1 1 0], whose measurements are themselves doubtful. Over all, the order was right in 84% of the pairs whose measurements differ by over 30%."}, {"for": ["shear on (1 1 0) along [0 0 1]", "shear on (1 1 0) along [1 -1 1]", "shear on (1 1 2) along [-1 -1 1]"], "about": "The ideal strength is the first peak of the true stress against the engineering strain, along a path that keeps the cell's periodicity and the symmetry that the load leaves. It is an upper bound for a crystal with no defects, and real ones usually fail far below it. Each functional followed its own path in VASP 6.6.1 (a patched build). On the cases calculated so far, the main method missed its check against published measurements, most of them taken from abstracts or at second hand: a crystal's lowest limit in shear differed from the stress at an indenter's first pop-in by 38% (1.9 GPa) at the median of 22 crystals, and was the higher in 12, and the order was right in 83% of the pairs whose measurements differ by over 30%."}], "members": [{"member": "tension along [1 0 0]", "note": "In r²SCAN the path becomes unstable at about 5.4% strain and 9.3 GPa, which is 40% of its highest stress, by a soft phonon at q = (0.5, 0, 0.5). Beyond that the crystal would leave this path. It may fail there, or turn into a less symmetric form that carries more, which wasn't followed. r²SCAN gives the unstrained FeAl moments of up to 0.84 μB, which lower it by 41 meV an atom. It isn't a ferromagnet, so that was taken as the functional's error, and its own atoms were given no moments. At the highest stress, r²SCAN has a state with moments of up to 1.66 μB that is 275.6 meV an atom lower. On the same structure its stress is about -0.62 GPa, against 23.2 without spin.", "r2SCAN": 17.5, "PBEsol": 15.0, "RPBE": 15.0}, {"member": "tension along [1 1 0]", "note": "In r²SCAN the path becomes unstable at about 7.1% strain and 19.4 GPa, which is 47% of its highest stress, by a soft phonon at q = (0, 0.5, 0.5). Beyond that the crystal would leave this path. It may fail there, or turn into a less symmetric form that carries more, which wasn't followed. r²SCAN gives the unstrained FeAl moments of up to 0.84 μB, which lower it by 41 meV an atom. It isn't a ferromagnet, so that was taken as the functional's error, and its own atoms were given no moments. At the highest stress, r²SCAN has a state with moments of up to 2.38 μB that is 326.5 meV an atom lower. On the same structure its stress is about 24.6 GPa, against 41.6 without spin.", "r2SCAN": 27.5, "PBEsol": 27.5, "RPBE": 27.5}, {"member": "tension along [1 1 1]", "note": "In r²SCAN the path becomes unstable at about 16.7% strain and 30.1 GPa, which is 95% of its highest stress, by a soft phonon at q = (0, 0.5, 0.5). Beyond that the crystal would leave this path. It may fail there, or turn into a less symmetric form that carries more, which wasn't followed. r²SCAN gives the unstrained FeAl moments of up to 0.84 μB, which lower it by 41 meV an atom. It isn't a ferromagnet, so that was taken as the functional's error, and its own atoms were given no moments. At the highest stress, r²SCAN has a state with moments of up to 2.2 μB that is 217.3 meV an atom lower. On the same structure its stress is about 19.5 GPa, against 31.6 without spin.", "r2SCAN": 25.0, "PBEsol": 25.0, "RPBE": 25.0}, {"member": "shear on (1 1 0) along [0 0 1]", "note": "In r²SCAN the path becomes unstable at about 14.3% strain and 19.5 GPa, which is 81% of its highest stress, by a soft phonon at q = (0, 0.5, 0.5). Beyond that the crystal would leave this path. It may fail there, or turn into a less symmetric form that carries more, which wasn't followed. r²SCAN gives the unstrained FeAl moments of up to 0.84 μB, which lower it by 41 meV an atom. It isn't a ferromagnet, so that was taken as the functional's error, and its own atoms were given no moments. At the highest stress, r²SCAN has a state with moments of up to 2.16 μB that is 172.7 meV an atom lower. On the same structure its stress is about 13.6 GPa, against 24.1 without spin.", "r2SCAN": 28.0, "PBEsol": 24.5, "RPBE": 24.5}, {"member": "shear on (1 1 0) along [1 -1 1]", "note": "In r²SCAN the path becomes unstable at about 7.0% strain and 6.36 GPa, which is 35% of its highest stress, by a soft phonon at q = (0.5, 0.5, 0). Beyond that the crystal would leave this path. It may fail there, or turn into a less symmetric form that carries more, which wasn't followed. r²SCAN gives the unstrained FeAl moments of up to 0.84 μB, which lower it by 41 meV an atom. It isn't a ferromagnet, so that was taken as the functional's error, and its own atoms were given no moments. At the highest stress, r²SCAN has a state with moments of up to 1.82 μB that is 262.3 meV an atom lower. On the same structure its stress is about 1.9 GPa, against 18.0 without spin.", "r2SCAN": 26.2, "PBEsol": 21.0, "RPBE": 22.1}, {"member": "shear on (1 1 2) along [-1 -1 1]", "note": "In r²SCAN the path becomes unstable at about 7.9% strain and 6.63 GPa, which is 42% of its highest stress, by a soft phonon at q = (0, 0.5, 0.5). Beyond that the crystal would leave this path. It may fail there, or turn into a less symmetric form that carries more, which wasn't followed. r²SCAN gives the unstrained FeAl moments of up to 0.84 μB, which lower it by 41 meV an atom. It isn't a ferromagnet, so that was taken as the functional's error, and its own atoms were given no moments. At the highest stress, r²SCAN has a state with moments of up to 1.61 μB that is 257.7 meV an atom lower. On the same structure its stress is about 1.31 GPa, against 15.9 without spin.", "r2SCAN": 25.6, "PBEsol": 21.0, "RPBE": 21.0}], "agreement": {"margin": 2.0, "all methods": {"on_each_member's_sign": {"agree": 6, "disagree": 0}, "on_each_pair's_order": {"agree": 7, "disagree": 0, "too_close_to_tell": 8}}, "PBEsol against r2SCAN": {"on_each_member's_sign": {"agree": 6, "disagree": 0}, "on_each_pair's_order": {"agree": 7, "disagree": 0, "too_close_to_tell": 8}, "mean_difference": -2.63, "mean_absolute_difference_as_percent_of_the_mean_size": 10.5, "mean_absolute_difference_in_changes_between_members_as_percent_of_their_mean_size": 67.3}, "RPBE against r2SCAN": {"on_each_member's_sign": {"agree": 6, "disagree": 0}, "on_each_pair's_order": {"agree": 7, "disagree": 0, "too_close_to_tell": 8}, "mean_difference": -2.45, "mean_absolute_difference_as_percent_of_the_mean_size": 9.8, "mean_absolute_difference_in_changes_between_members_as_percent_of_their_mean_size": 59.9}}}]}